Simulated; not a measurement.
{"property": "how strain changes a point defect's energies", "host": "4H-SiC", "formula": "SiC", "defect": "vanadium on a site of Si paired with an interstitial F", "symbol": "V_Si–F_i", "method": "Plane-wave PAW DFT, in a supercell of 400 sites with one k-point at Γ, Gaussian smearing of 0.01 eV and no symmetry, at 0 K and without vibrations, dispersion or spin–orbit coupling. Each charge starts from its own lowest site, structure and spin, which a search of many sites, rebonded shapes and random moves had found in r²SCAN and HSE06, without strain and with an older build. HSE06 relaxed the atoms to 0.005 eV/Å without strain, and to 0.01 at each strain of the series. DD-r²SCAN and r²SCAN each moved the atoms again, without strain. Each method has its own lattice and elastic constants, and its cutoff's middle is 510 eV in HSE06, 570 eV in DD-r²SCAN and 570 eV in r²SCAN. DD-r²SCAN is a dielectric-dependent global hybrid on r²SCAN, whose 15.1% of exact exchange is the inverse of r²SCAN's optical permittivity. G₀W₀ gives only the slope of the host's gap, on r²SCAN's orbitals and lattice and among 6×6×2 k-points. Each relaxed cell was searched for lower electronic states, with an open shell's net spin held. A strained one starts from the unstrained structure and magnetic order, so another form may come lower under strain. Dipoles come from the stress less the perfect supercell's, averaged over the defect's own symmetry. Charged formation energies have Kumagai and Oba's correction, with r²SCAN's static permittivity and its slope in the strain. Their dipoles take the band edge's own slope, in place of the program's estimated offset.", "known_error": "Against measurements, and as a share of their mean size, HSE06 missed the volumes of 12 dopants in Si, Ge, GaAs and diamond by 20% on average, the pressure shifts of 16 levels in Si, Ge, GaAs and InP by 19%, and the traceless dipoles of 6 defects in Si and diamond by 26%, with every clear sign right. Most of those levels' shifts are largely the band's own. No other host was checked, and so no oxide or nitride.", "definitions": "Strain and stress are positive in tension. The conventional cell's a lies along x and its b in the plane of x and y, and tensors are listed as xx, yy, zz, yz, xz and xy. The elastic dipole is minus the formation energy's slope in the strain, with the atoms' chemical potentials fixed. The relaxation volume is that energy's slope in the pressure, where 1 Å³ is 6.24 meV/GPa. It's the crystal's change of volume at a fixed number of sites. An atom's listed neighbours are only its nearest, and may leave out bonds that are over about a tenth longer. A charged defect's values depend on where its electrons go, and have the Fermi level tied to the valence band's top unless they name the conduction band. Where a strain splits either edge, dipoles and slopes take its mean, while the series takes the highest valence state and the lowest conduction one. Under biaxial strain the crystal is a film on the named plane with a free face, and under uniaxial stress a bar along the named direction with free sides, both by linear elasticity. Slopes are for the printed orientation under each equivalent plane or direction. The series takes at each sign the one that lowers the energy most, as if the defect could turn. Each charge is oriented and turned by itself, so the difference of two charges' printed slopes needn't be a level's. The values hold only for the printed form and its copies under the host's symmetry. Any form on an unlike site or along an unlike bond (basal instead of along c, or the reverse) wasn't strained, though it can lie close in energy and have slopes of the other sign.", "notes": ["By the search it can also take the charge +1 and +2, at which it wasn't strained."], "host_crystal": {"space_group": "P6_3mc", "a_b_c_Å": {"HSE06": [3.073, 3.073, 10.056], "DD-r²SCAN": [3.069, 3.069, 10.048], "r²SCAN": [3.078, 3.078, 10.077]}, "volume_per_atom_Å3": {"HSE06": 10.28, "DD-r²SCAN": 10.25, "r²SCAN": 10.33}, "bulk_modulus_GPa": {"HSE06": 232, "DD-r²SCAN": 235, "r²SCAN": 227}, "elastic_constants_in_HSE06_GPa": {"C11": 528, "C12": 115, "C13": 57, "C33": 577, "C44": 171, "C66": 207}, "band_gap_eV": {"HSE06": 3.15, "DD-r²SCAN": 3.51, "r²SCAN": 2.61}, "gap_under_pressure_meV_per_GPa": {"HSE06": 2.3, "DD-r²SCAN": 3.0, "r²SCAN": 2.3, "G₀W₀": 4.4}, "dipole_to_add_per_unit_charge_for_the_conduction_band_in_HSE06_eV": [-2.6, -2.6, 6.8, 0.0, 0.0, 0.0]}, "states": [{"charge": 0, "net_spin_μB": 0, "structure_in_HSE06": {"point_group_within_0.1_Å": "m", "in_words": "One V has 1 F at 1.89 Å and 4 C at 1.93 to 1.98 Å, and lies on a site of Si, which in the perfect crystal has 4 neighbours at a mean 1.89 Å. One F lies between the sites, with 2 Si at 1.88 Å and 1 V at 1.89 Å.", "nearest_atoms_Å": ["F 0.77 -0.44 0.32", "V -0.77 0.44 -0.32", "Si 0.79 -2.22 -0.31", "Si 2.31 0.43 -0.31", "C -2.35 1.36 -0.96", "C -0.83 0.48 1.64", "C -0.83 -1.41 -1.01", "C 0.81 1.43 -1.01"]}, "Bader_charges_and_volumes_in_HSE06": "V +1.79 e and 8.0 Å³; F -0.91 e and 7.3 Å³; the perfect host's C -2.87 e and 16.3 Å³; the perfect host's Si +2.87 e and 4.3 Å³", "elastic_dipole_eV": {"HSE06": [15.8, 15.0, 13.8, -0.2, 0.4, -0.7], "DD-r²SCAN": [16.1, 15.3, 14.4, -0.3, 0.4, -0.7], "r²SCAN": [16.1, 15.3, 14.3, -0.2, 0.4, -0.7]}, "relaxation_volume_Å3": {"HSE06": 10.2, "DD-r²SCAN": 10.4, "r²SCAN": 10.7}, "slopes_of_the_formation_energy": {"meV_per_%_of_biaxial_strain": {"(0 0 1)": {"HSE06": -280, "DD-r²SCAN": -288, "r²SCAN": -289}}, "meV_per_%_of_strain_under_uniaxial_stress": {"[1 0 0], [0 1 0]": {"HSE06": -115, "DD-r²SCAN": -120, "r²SCAN": -120}, "[1 1 0]": {"HSE06": -102, "DD-r²SCAN": -105, "r²SCAN": -106}}}}, {"charge": -1, "net_spin_μB": 1, "structure_in_HSE06": {"point_group_within_0.04_Å": "m", "in_words": "One F lies between the sites, with 2 Si at 1.87 to 1.88 Å and 1 V at 1.88 Å. One V has 1 F at 1.88 Å and 4 C at 1.99 to 2.02 Å, and lies on a site of Si, which in the perfect crystal has 4 neighbours at a mean 1.89 Å. The largest moments, in μB, are 0.97 on V.", "nearest_atoms_Å": ["F 0.00 0.88 0.32", "V 0.00 -0.88 -0.32", "Si -1.52 1.78 -0.30", "Si 1.53 1.78 -0.30", "C 0.00 -2.77 -0.95", "C -1.67 0.01 -1.02", "C 1.67 0.01 -1.02", "C 0.00 -0.96 1.70"]}, "Bader_charges_and_volumes_in_HSE06": "F -0.91 e and 7.3 Å³; V +1.72 e and 8.3 Å³", "elastic_dipole_eV": {"HSE06": [15.0, 18.2, 20.0, -0.3, 0.0, 0.0], "DD-r²SCAN": [15.3, 18.7, 20.6, -0.2, 0.0, 0.0], "r²SCAN": [14.8, 18.3, 19.8, -0.2, 0.0, 0.0]}, "relaxation_volume_Å3": {"HSE06": 12.2, "DD-r²SCAN": 12.4, "r²SCAN": 12.5}, "relaxation_volume_with_the_Fermi_level_at_the_conduction_band_Å3": {"HSE06": 11.9, "DD-r²SCAN": 11.9, "r²SCAN": 12.1}, "slopes_of_the_formation_energy": {"meV_per_%_of_biaxial_strain": {"(0 0 1)": {"HSE06": -293, "DD-r²SCAN": -303, "r²SCAN": -297}}, "meV_per_%_of_strain_under_uniaxial_stress": {"[1 0 0]": {"HSE06": -96, "DD-r²SCAN": -100, "r²SCAN": -98}, "[1 1 0], [0 1 0]": {"HSE06": -126, "DD-r²SCAN": -131, "r²SCAN": -129}}}}, {"charge": -2, "net_spin_μB": 2, "structure_in_HSE06": {"point_group_within_0.04_Å": "m", "in_words": "One V has 1 F at 1.91 Å and 4 C at 2.03 to 2.08 Å, and lies on a site of Si, which in the perfect crystal has 4 neighbours at a mean 1.89 Å. One F lies between the sites, with 2 Si at 1.86 Å and 1 V at 1.91 Å. The largest moments, in μB, are 1.75 on V.", "nearest_atoms_Å": ["V 0.00 -0.90 -0.32", "F 0.00 0.90 0.32", "Si -1.52 1.77 -0.31", "Si 1.52 1.77 -0.31", "C 0.00 -2.82 -1.00", "C -1.71 0.04 -1.03", "C 1.71 0.04 -1.03", "C 0.00 -0.93 1.76"]}, "Bader_charges_and_volumes_in_HSE06": "V +1.56 e and 8.9 Å³; F -0.93 e and 7.3 Å³", "elastic_dipole_eV": {"HSE06": [17.3, 19.2, 26.9, 0.7, 0.0, 0.0], "DD-r²SCAN": [17.7, 19.8, 27.5, 0.8, 0.0, 0.0], "r²SCAN": [16.5, 19.0, 26.2, 0.9, 0.0, 0.0]}, "relaxation_volume_Å3": {"HSE06": 14.6, "DD-r²SCAN": 14.8, "r²SCAN": 14.5}, "relaxation_volume_with_the_Fermi_level_at_the_conduction_band_Å3": {"HSE06": 13.9, "DD-r²SCAN": 13.8, "r²SCAN": 13.8}, "slopes_of_the_formation_energy": {"meV_per_%_of_biaxial_strain": {"(0 0 1)": {"HSE06": -312, "DD-r²SCAN": -325, "r²SCAN": -308}}, "meV_per_%_of_strain_under_uniaxial_stress": {"[1 0 0]": {"HSE06": -112, "DD-r²SCAN": -117, "r²SCAN": -109}, "[1 1 0], [0 1 0]": {"HSE06": -129, "DD-r²SCAN": -136, "r²SCAN": -131}}}}], "levels": [{"transition": "(0/-1)", "above_the_valence_band_eV": {"HSE06": 1.36, "DD-r²SCAN": 1.51, "r²SCAN": 1.26}, "growth_of_its_distance_from_the_valence_band_meV_per_GPa": {"HSE06": 12, "DD-r²SCAN": 12, "r²SCAN": 11}, "growth_of_its_distance_from_the_conduction_band_meV_per_GPa": {"HSE06": -10, "DD-r²SCAN": -9, "r²SCAN": -9}}, {"transition": "(-1/-2)", "above_the_valence_band_eV": {"HSE06": 2.37, "DD-r²SCAN": 2.46, "r²SCAN": 2.11}, "growth_of_its_distance_from_the_valence_band_meV_per_GPa": {"HSE06": 15, "DD-r²SCAN": 15, "r²SCAN": 13}, "growth_of_its_distance_from_the_conduction_band_meV_per_GPa": {"HSE06": -13, "DD-r²SCAN": -12, "r²SCAN": -11}}], "agreement_of_the_methods": "Each of the defect's volumes and slopes has 3 methods. Of the 18 that aren't close to zero, they agree on every sign, and their range is a median 4% of the largest size. They agree on the order of the charges' volumes.", "series_in_HSE06": {"hydrostatic_pressure": {"volume_change_%": [-1.5, 0.0, 1.5], "pressure_GPa": [3.6, 0.0, -3.38], "band_gap_eV": [3.153, 3.146, 3.138], "charge_0": {"change_in_formation_energy_meV": [227, 0, -219], "mean_distance_from_V_to_its_1_nearest_F_Å": [1.884, 1.888, 1.893], "mean_distance_from_F_to_its_2_nearest_Si_Å": [1.873, 1.881, 1.889]}, "charge_-1": {"change_in_formation_energy_meV": [270, 0, -262], "mean_distance_from_F_to_its_2_nearest_Si_Å": [1.867, 1.875, 1.883], "mean_distance_from_V_to_its_1_nearest_F_Å": [1.876, 1.88, 1.884]}, "charge_-2": {"change_in_formation_energy_meV": [321, 0, -314], "mean_distance_from_V_to_its_1_nearest_F_Å": [1.904, 1.91, 1.915], "mean_distance_from_F_to_its_2_nearest_Si_Å": [1.848, 1.856, 1.863]}, "(0/-1)_above_the_valence_band_eV": [1.403, 1.36, 1.316], "(-1/-2)_above_the_valence_band_eV": [2.419, 2.368, 2.316]}, "biaxial_strain_on_(0 0 1)": {"strain_%": [-2.0, -1.0, 0.0, 1.0, 2.0], "stress_GPa": [-13.7, -6.58, 0.0, 6.06, 11.62], "volume_change_per_unit_strain": 1.8, "band_gap_eV": [2.986, 3.073, 3.146, 3.145, 3.042], "rise_of_the_valence_top_beyond_its_mean_slope_meV": [13, 3, 0, 64, 161], "charge_0": {"change_in_formation_energy_meV": [551, 278, 0, -282, -566], "mean_distance_from_V_to_its_1_nearest_F_Å": [1.878, 1.883, 1.888, 1.894, 1.9], "mean_distance_from_F_to_its_2_nearest_Si_Å": [1.853, 1.867, 1.881, 1.894, 1.907]}, "charge_-1": {"change_in_formation_energy_meV": [565, 288, 0, -356, -747], "mean_distance_from_F_to_its_2_nearest_Si_Å": [1.846, 1.861, 1.875, 1.888, 1.902], "mean_distance_from_V_to_its_1_nearest_F_Å": [1.871, 1.876, 1.88, 1.884, 1.889]}, "charge_-2": {"change_in_formation_energy_meV": [590, 304, 0, -439, -944], "mean_distance_from_V_to_its_1_nearest_F_Å": [1.895, 1.902, 1.91, 1.917, 1.924], "mean_distance_from_F_to_its_2_nearest_Si_Å": [1.83, 1.843, 1.856, 1.868, 1.881]}, "(0/-1)_above_the_valence_band_eV": [1.373, 1.369, 1.36, 1.285, 1.178], "(-1/-2)_above_the_valence_band_eV": [2.394, 2.385, 2.368, 2.286, 2.171]}, "uniaxial_stress_along_[1 0 0]_unless_another_is_named": {"strain_%": [-1.0, 0.0, 1.0], "stress_GPa": [-5.12, 0.0, 4.87], "volume_change_per_unit_strain": 0.71, "band_gap_eV": [3.04, 3.146, 3.069], "rise_of_the_valence_top_beyond_its_mean_slope_meV": [55, 0, 50], "charge_0": {"direction": ["[1 1 0]", null, "[1 0 0]"], "change_in_formation_energy_meV": [98, 0, -118], "mean_distance_from_V_to_its_1_nearest_F_Å": [1.89, 1.888, 1.892], "mean_distance_from_F_to_its_2_nearest_Si_Å": [1.874, 1.881, 1.886]}, "charge_-1": {"direction": ["[1 0 0]", null, "[1 1 0]"], "change_in_formation_energy_meV": [38, 0, -178], "mean_distance_from_F_to_its_2_nearest_Si_Å": [1.868, 1.875, 1.88], "mean_distance_from_V_to_its_1_nearest_F_Å": [1.882, 1.88, 1.883]}, "charge_-2": {"direction": ["[1 0 0]", null, "[1 1 0]"], "change_in_formation_energy_meV": [0, 0, -231], "mean_distance_from_V_to_its_1_nearest_F_Å": [1.909, 1.91, 1.913], "mean_distance_from_F_to_its_2_nearest_Si_Å": [1.849, 1.856, 1.86]}, "(0/-1)_above_the_valence_band_eV": [1.3, 1.36, 1.3], "(-1/-2)_above_the_valence_band_eV": [2.33, 2.368, 2.315]}}, "run_times": ["HSE06 relaxation and search for lower states of the perfect supercell, in the DFT code (400 atoms): 40 s on one H200.", "HSE06 relaxation and search for lower states, in the DFT code, 3 runs (401 atoms): 55 to 78 s each on one H100.", "HSE06 relaxations and searches for lower states under strain of the perfect supercell, in the DFT code, 2 runs (400 atoms): 72 to 78 s each on one H200.", "HSE06 relaxations and searches for lower states under strain of the perfect supercell, in the DFT code, 2 runs (400 atoms): 73 to 140 s each on one H100.", "HSE06 relaxations and searches for lower states under strain, in the DFT code, 3 runs (401 atoms): 347 to 534 s each on one H100.", "DD-r²SCAN relaxation and search for lower states of the perfect supercell, in the DFT code (400 atoms): 55 s on one H200.", "DD-r²SCAN relaxation and search for lower states, in the DFT code, 3 runs (401 atoms): 70 to 87 s each on one H100.", "r²SCAN relaxation and search for lower states of the perfect supercell, in the DFT code (400 atoms): 135 s on 16 vCPUs (AMD EPYC).", "r²SCAN relaxation and search for lower states, in the DFT code, 3 runs (401 atoms): 458 to 854 s each on 16 vCPUs (AMD EPYC 9755, Intel Xeon 6975P-C, Intel Xeon Platinum 8259CL)."]}